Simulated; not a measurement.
{"series": "Paramagnetic pairs with an interstitial Mn in silicon, at the charge +1", "what_changes": "its partner (a small v is a vacancy)", "about": "These values are gathered from the members' own records, and the series may have further members that aren't given here. A pair of members is compared in the methods that have both. The methods disagree on it if two put it in opposite orders, each by more than any stated margin, and it's otherwise too close to tell if one is within that margin. Signs are counted likewise. A percentage is null where the mean size is within the margin. Agreement between methods doesn't show that they're right.", "quantities": [{"quantity": "the principal hyperfine coupling of ²⁹Si, for the shell and along the axis where it's largest in HSE06, in MHz", "methods_and_checks": ["These are calculated by DFT in VASP, in HSE06, a dielectric-dependent PBE0, r²SCAN and PBEsol, all at HSE06's static structure, with no spin–orbit coupling. Even in the hybrids, a small isotropic part can be off by tens of per cent or more for that reason, as each record's tests on radicals show. Each cell has one k-point. For the same spin density a coupling goes as 1/S. Against measured couplings, HSE06's median error in size was 7% for nuclei other than transition-metal guests' own, which passed our check, and 39% for those, which missed it: d³ and d⁵ ions were too small, and the d⁷ and d⁸ ions of Co, Ni and Cu too large."], "members": [{"member": "Au_Si, S = 3/2", "note": "its one k-point may be rough; has opposed spins", "HSE06": 43.2, "DD-PBE0": 32.8, "r²SCAN": 38.1, "PBEsol": 23.6}, {"member": "B_Si, S = 5/2", "note": "In PBEsol this coupling differs between the one k-point and a mesh by 16% of the larger.", "HSE06": -7.31, "DD-PBE0": -7.94, "r²SCAN": -7.8, "PBEsol": -7.73}, {"member": "Ga_Si, S = 5/2", "HSE06": -8.62, "DD-PBE0": -9.04, "r²SCAN": -10.1, "PBEsol": -8.58}], "agreement": {"margin": 1.0, "all methods": {"on_each_member's_sign": {"agree": 3, "disagree": 0}, "on_each_pair's_order": {"agree": 2, "disagree": 0, "too_close_to_tell": 1}}, "DD-PBE0 against HSE06": {"on_each_member's_sign": {"agree": 3, "disagree": 0}, "on_each_pair's_order": {"agree": 3, "disagree": 0}, "mean_difference": -3.82, "mean_absolute_difference_as_percent_of_the_mean_size": 19.4, "mean_absolute_difference_in_changes_between_members_as_percent_of_their_mean_size": 19.3}, "r²SCAN against HSE06": {"on_each_member's_sign": {"agree": 3, "disagree": 0}, "on_each_pair's_order": {"agree": 3, "disagree": 0}, "mean_difference": -2.36, "mean_absolute_difference_as_percent_of_the_mean_size": 12.0, "mean_absolute_difference_in_changes_between_members_as_percent_of_their_mean_size": 8.9}, "PBEsol against HSE06": {"on_each_member's_sign": {"agree": 3, "disagree": 0}, "on_each_pair's_order": {"agree": 2, "disagree": 0, "too_close_to_tell": 1}, "mean_difference": -6.66, "mean_absolute_difference_as_percent_of_the_mean_size": 33.9, "mean_absolute_difference_in_changes_between_members_as_percent_of_their_mean_size": 37.9}}}]}